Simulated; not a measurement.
{"formula": "V3SiS6", "space_group": "P6_3/mcm", "property": "magnetic ground state among collinear orders", "method": {"name": "r²SCAN", "program": "dft", "known_error": "On insulators without a U in our tests, it told rightly whether a magnet has a net moment or is an antiferromagnet in 124 of 135, missed measured ordered moments by 0.4 μB on average, and gave an order to 9 of 22 that really have none. Its competing phases and elements may have used any of our builds. Put on one zero, their energies agreed within 0.13 meV per atom in nine of ten, but about one magnetic run in fifty ended in another state."}, "notes": ["The moments are spins alone, and a site's is that within a sphere whose radius is about 0.4 of its atom's shortest bond.", "A label such as V1 counts that element's sites, in the structure's order."], "caution": "Some of these results are doubtful; see the notes after them.", "values": {"magnetic_order": "antiferromagnetic", "kind_of_order_is_decided_in_this_method": true, "net_moment_μB_per_formula_unit": 0.0, "site_moments_μB": {"V1": [0.82, -0.82], "V2": [1.57, -1.57, 1.34, -1.34]}, "list_of_orders": [{"order": "the ground state's order (spins opposed in half of the V1–V2 pairs at 3.26 Å and all of the V2–V2 pairs at 5.93 Å)", "energy_meV_per_magnetic_atom": -113}, {"order": "spins opposed in half of the V1–V2 pairs at 3.26 Å and none of the V2–V2 pairs at 5.93 Å", "energy_meV_per_magnetic_atom": -112}, {"order": "spins opposed in all of the V1–V2 pairs at 3.26 Å and all of the V2–V2 pairs at 5.93 Å (0.4 to 0.9 μB on V)", "energy_meV_per_magnetic_atom": -21}, {"order": "no moments", "energy_meV_per_magnetic_atom": 0}]}, "structure": {"cell": {"a": 5.651, "c": 11.859}, "sites": [["Si", "2b", 0, 0, 0], ["V", "2a", 0, 0, 0.25], ["V", "4c", "1/3", "2/3", 0.25], ["S", "12k", 0.3248, 0, 0.1247]], "relaxed_in": "r²SCAN", "starting_structure": "a guess, made by putting other elements into a known structure and scaling its cell"}, "ground_state": {"method": "r²SCAN", "program": "dft", "energy_above_hull_meV_per_atom": 228}, "notes_on_the_results": {"notes": ["By their coarse meshes of k-points, the list's energies can be several meV off.", "Spins are opposed in half of the V1–V2 pairs at 3.26 Å and in all of the V2–V2 pairs at 3.26 Å.", "This is the lowest state found from 36 collinear starts. The list's distances and energies, per V, are from rougher runs with fewer k-points, on one structure close to the final one. With the two compared states relaxed and with the full k-points, this state lies 54 meV per V below the state without moments. The list leaves out further states, from −9.6 up.", "This order opposes as many of the nearest spins as it can, but they form triangles, whose three spins can't all be opposed. So a non-collinear order, which this search leaves out, may be lower.", "Calculated moments can open a gap as narrow as this crystal's in one that is really a metal, as r²SCAN's do in TaSe₂, though a real gap may also be wider."]}}